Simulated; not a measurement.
{"film": "amorphous In–Ga–Zn oxide (In:Ga:Zn = 2:1:3)", "defect": "one added F", "series": "Added F atoms in amorphous In–Ga–Zn oxide (In:Ga:Zn = 2:1:3), from site to site", "method": "Plane-wave PAW DFT in our DFT code, at the one k-point (¼, ¼, ¼) and at the film's own fixed lattice. r²SCAN found the structures, with the middle of a smooth cutoff at 330 eV in the searches and then at 540 eV. HSE06, DD-PBE0 and HISS are single points at those structures, at 510 eV. DD-PBE0 has 1/ε∞ = 0.26 of exact exchange, by the film's calculated ε∞, and HISS is a double range-separated hybrid. An even number of electrons was relaxed without spin, and then tested for a lower magnetic state in r²SCAN, but not in the hybrids. \"HSE06, relaxed\" is no single point, but has each structure converged again in HSE06. At each charge DFT relaxed starting structures about the site. Where a first round of those gave a form of the wanted sort, with an even number of electrons, a learned potential proposed more. The lowest form of that sort was taken, which needn't be the lowest in the cell. Where hops were searched, it then settled, step by step, into any lower minimum that it reaches with its charge kept, either over less than 0.2 eV or, if that minimum is no hop away, by a way no higher than its lowest hop. The film wasn't annealed about it. Only the ion F⁻ was searched, between the film's atoms or in the place of an O that it pushes out. The first starts lay within about 3.5 Å of the chosen O, and were followed wherever they relaxed to. A hop moves the defect by over 1.5 Å, or changes which anions are bonded to each other. It keeps its charge all the way, and in r²SCAN has a barrier back of at least 0.15 eV. Ways on which the charge leaves for a band weren't aimed at, and don't count. A move of under 2.5 Å counts only if the ion both loses a metal and gains one. Changing places with an O was hardly searched. A hop may only cross the void that it's in, and leaving that can take several times as much, so the lowest doesn't show how mobile it is. A hop's barrier is r²SCAN's highest saddle over the start, with no zero-point energy or correction for images. Where it has several, those within 0.1 eV of that one were tested too, and some lower ones, as where its prefactor is large. Its rate adds the waiting time over any of them that lengthens the wait by a quarter or more in some method. An untested one may still be the slowest. A rate is along that one way, and counts no time in any minimum but the start. A hop's end may fall further. A single hop may be undone, so these aren't the activation energies of diffusion. Climbing-image nudged elastic bands (NEBs) ran towards the likeliest neighbouring minima. A saddle was sought at each hump, and any that converged was relaxed down both sides, until saddles, or NEBs with no hump, joined the two ends, or a few rounds had run. The lowest hops found are given, with each sort of end in turn. Rates are from harmonic transition-state theory with quantum modes and no thermal expansion, times Skodje and Truhlar's tunnelling factor for a parabolic barrier. A prefactor is one saddle's rate divided by exp(−barrier/kT), so it includes the zero-point energy, which the barrier leaves out. Every method's rate has r²SCAN's prefactor, in which any other mode within 15 cm⁻¹ of zero counts as 15. The modes are the whole cell's, at the lower cutoff. Structures and charges are r²SCAN's. A way that was still unjoined after a few rounds of NEBs was dropped, unless those put it under every joined hop, in which case more were run. In, Ga and Zn count as bonded to O, F or N within 2.65, 2.35 and 2.5 Å, and to Cl within 0.35 more. Two anions are bonded within 2.1 Å, or 2.3 with Cl. A metal's count of O leaves out an added O₂. Its bond to O is broken or made if it passes that length by 0.15 Å on both sides.", "film's_making": "The film is modelled by 7 cubic, periodic and stoichiometric cells of 162 atoms, with no surface and no hydrogen of their own. A learned potential cooled each from a melt, at 10 K/ps from 1,900 to 700 K, at no pressure. 3 more of this film's cells were dropped for beginning to crystallise. r²SCAN relaxed the cells to zero pressure, though a cube keeps a shear stress of about 1 GPa, and aged them: it put a vacancy (neutral, and +2) or a proton at each O, or a hydride beside each metal atom, relaxed, undid that and relaxed again, and kept any form that was over 0.04 eV lower with no O–O or metal–metal bond. A wider search can still find lower ones. A sputtered or ALD film isn't made so, and its structure may differ.", "known_errors": "At 14 sites of seven such defects in two compositions, r²SCAN's search was repeated with about twice the starts and paths. Two, of F and Cl in an O's place, found lower starts and hadn't ended. Of the others' 14 lowest barriers, eight stayed within 0.05 eV, and six fell, by 3 to 23%, so a lower hop is often missed. Converged again in cells four times as large, in r²SCAN at the lower cutoff, 13 barriers moved by 0.06 eV (root mean square; 4% of their mean), and one of them by about 20%. Another, which moves 26 atoms, didn't converge there. At the same structures, 94 r²SCAN barriers, none of them O₂'s, differed in VASP by 0.05 eV (root mean square; 4% of their mean), and the oxide ion's by 9%. Against the RPA at the same structures, 131 barriers of F, Cl, N₂ and the oxide ion differed by 8% in r²SCAN, 4% in HSE06, 5% in DD-PBE0 and 14% in HISS (root mean squares, over their mean of 1.3 eV). These defects' prefactors weren't tested, and nor was the harmonic approximation.", "lab_check": "We know of no measured barrier or rate that is surely this defect's, so these values are unchecked.", "cell": {"atoms": "In24 Ga12 Zn36 O90", "side_Å": 12.63, "film's_density_g/cm³": 6.06}, "site": "cell 4, site 109, an O that was chosen at random, apart from its cell's others", "charges": [{"charge": "−1", "start": {"it_is": "a fluoride ion", "its_anions": [{"atom": "F", "its_metals_(and_how_many_O_each_has)": "Ga at 1.86 Å (3 O), In at 2.23 Å (6 O)", "Bader_charge_e": -0.8}]}, "search": "21 relaxations at neighbouring places, 19 NEBs and 21 saddles, some of which may be the same", "hops": [{"hop": "F moves to another place", "its_move_Å": 1.59, "its_metals": {"kept": "Ga", "lost": "In", "gained": "Zn2"}, "saddles_on_the_way": 1, "film's_change": {"furthest_move": "O by 1.63 Å", "move_over_0.5_Å": "3 O, 1 F and 1 Ga", "bonds_broken": "2 In–O and 1 Zn–O", "bonds_made": "1 Ga–O"}, "saddle": {"its_unstable_mode_moves_most": "O", "its_anions": [{"atom": "F", "its_metals_(and_how_many_O_each_has)": "Ga at 1.98 Å (3 O), Zn at 2.02 Å (3 O), Zn at 2.28 Å (4 O)", "Bader_charge_e": -0.8}], "moving_O's_metals": "Zn at 1.92 Å (4 O), In at 2.11 Å (6 O), In at 2.59 Å (6 O)", "atoms_within_3.5_Å_of_the_moving_O_xyz": "O 0.00 0.00 0.00; Zn -0.85 -1.18 -1.26; In 1.26 1.36 1.00; In 0.43 -1.79 1.83; Ga -1.32 2.17 -0.72; F -1.83 1.76 1.15; O 1.34 -0.05 2.56; O 1.78 2.58 -0.65; O -2.79 -1.19 -1.02; O -1.21 -0.75 3.00; O -0.47 -3.12 -1.09; O -0.68 2.19 -2.44; O 3.29 0.41 0.65; O -0.99 -0.67 -3.22", "imaginary_wavenumber_cm⁻¹": 205}, "end": {"it_is": "a fluoride ion", "its_anions": [{"atom": "F", "its_metals_(and_how_many_O_each_has)": "Zn at 1.93 Å (3 O), Zn at 2.15 Å (4 O), Ga at 2.27 Å (4 O)", "Bader_charge_e": -0.8}]}, "end_over_the_start_eV": {"r²SCAN": 0.36, "HSE06": 0.33, "DD-PBE0": 0.33, "HISS": 0.34, "HSE06, relaxed": 0.33}, "barrier_eV": {"r²SCAN": 1.04, "HSE06": 1.07, "DD-PBE0": 1.08, "HISS": 1.18, "HSE06, relaxed": 1.08}, "barrier's_range_across_methods": {"eV": 0.14, "percent_of_their_mean": 13}, "repeats": [{"method": "Exact exchange with RPA correlation in our DFT code, on r²SCAN's orbitals, with a screening cutoff of 200 eV and at the same k-point and structures. The program warns of so coarse a mesh, but in one InGaZnO₄ cell a 2×2×2 one moved a level and two barriers of vacancies or H by under 0.01 eV (about 1% of a barrier).", "barrier_eV": 1.02}], "zero-point_change_eV": -0.03, "rates": {"100 °C": {"prefactor_THz": 6.9, "log10_of_the_rate_per_second": {"r²SCAN": -1.2, "HSE06": -1.7, "DD-PBE0": -1.7, "HISS": -3.1, "HSE06, relaxed": -1.7}, "range_in_decades": 1.9}, "250 °C": {"prefactor_THz": 6.0, "log10_of_the_rate_per_second": {"r²SCAN": 2.8, "HSE06": 2.4, "DD-PBE0": 2.4, "HISS": 1.4, "HSE06, relaxed": 2.4}, "range_in_decades": 1.3}, "400 °C": {"prefactor_THz": 5.7, "log10_of_the_rate_per_second": {"r²SCAN": 5.0, "HSE06": 4.7, "DD-PBE0": 4.7, "HISS": 3.9, "HSE06, relaxed": 4.7}, "range_in_decades": 1.0}}}, {"hop": "F moves to another place", "its_move_Å": 3.58, "its_metals": {"kept": "Ga", "lost": "In", "gained": "Zn"}, "saddles_on_the_way": 1, "film's_change": {"furthest_move": "F by 3.58 Å", "move_over_0.5_Å": "1 F and 2 O", "bonds_broken": "1 In–O", "bonds_made": "1 In–O"}, "saddle": {"its_unstable_mode_moves_most": "F", "its_anions": [{"atom": "F", "its_metals_(and_how_many_O_each_has)": "Ga at 1.99 Å (3 O), Zn at 2.20 Å (4 O), Zn at 2.23 Å (3 O), Zn at 2.29 Å (4 O), Zn at 2.35 Å (4 O)", "Bader_charge_e": -0.81}], "atoms_within_3.5_Å_of_the_moving_F_xyz": "F 0.00 0.00 0.00; Ga 1.04 -0.54 -1.60; Zn 1.81 0.45 1.17; Zn -1.21 -1.31 1.34; Zn -1.26 1.46 1.23; Zn -1.79 -0.03 -1.52; O 2.22 0.53 -0.77; O 0.19 0.70 2.30; O -0.45 -1.63 -1.76; O -2.44 -0.19 0.32; O -1.17 1.57 -2.45; O -0.76 -3.13 1.02; Ga -1.04 -3.15 -0.85; O 2.56 -1.23 1.93", "imaginary_wavenumber_cm⁻¹": 141}, "end": {"it_is": "a fluoride ion", "its_anions": [{"atom": "F", "its_metals_(and_how_many_O_each_has)": "Ga at 1.89 Å (3 O), Zn at 2.41 Å (4 O)", "Bader_charge_e": -0.81}]}, "end_over_the_start_eV": {"r²SCAN": 0.72, "HSE06": 0.72, "DD-PBE0": 0.72, "HISS": 0.72, "HSE06, relaxed": 0.71}, "barrier_eV": {"r²SCAN": 1.86, "HSE06": 1.88, "DD-PBE0": 1.89, "HISS": 1.98, "HSE06, relaxed": 1.88}, "barrier's_range_across_methods": {"eV": 0.11, "percent_of_their_mean": 6}, "zero-point_change_eV": -0.03, "rates": {"100 °C": {"prefactor_THz": 11.0, "log10_of_the_rate_per_second": {"r²SCAN": -12.1, "HSE06": -12.4, "DD-PBE0": -12.4, "HISS": -13.7, "HSE06, relaxed": -12.3}, "range_in_decades": 1.5}, "250 °C": {"prefactor_THz": 10.0, "log10_of_the_rate_per_second": {"r²SCAN": -4.9, "HSE06": -5.1, "DD-PBE0": -5.2, "HISS": -6.0, "HSE06, relaxed": -5.1}, "range_in_decades": 1.1}, "400 °C": {"prefactor_THz": 9.9, "log10_of_the_rate_per_second": {"r²SCAN": -1.0, "HSE06": -1.1, "DD-PBE0": -1.1, "HISS": -1.8, "HSE06, relaxed": -1.1}, "range_in_decades": 0.9}}}], "barriers_of_the_other_hops_that_were_found,_in_r²SCAN_at_the_lower_cutoff_eV": [1.97, 2.06, 2.07]}], "note_on_the_runs": "A run of rough relaxations has up to four, with the time of all and the steps of the longest.", "run_times": ["rough r²SCAN relaxations of a search, in our DFT code, 6 runs (163 atoms): 113 to 1,017 s each on 4 vCPUs (AMD EPYC, AMD EPYC 9755, Intel Xeon).", "rough r²SCAN bands, with their saddles and descents, in our DFT code, 19 runs (163 atoms): 205 to 3,843 s each on 4 vCPUs (AMD EPYC, AMD EPYC 9755, Intel Xeon).", "r²SCAN saddle search and single point, in our DFT code, 2 runs (163 atoms): 282 to 320 s each on 8 vCPUs (AMD EPYC 9755).", "single points in HSE06, DD-PBE0, HISS, with the search for lower states, in our DFT code, 4 runs (163 atoms): 38 to 57 s each on one H100.", "HSE06 saddle search and single point, in our DFT code, 2 runs (163 atoms): 35 to 38 s each on one H100.", "r²SCAN relaxation and single point, in our DFT code, 2 runs (163 atoms): 283 to 418 s each on 8 vCPUs (Intel Xeon, Intel Xeon 6975P-C).", "HSE06 relaxation and single point, in our DFT code, 2 runs (163 atoms): 22 to 31 s each on one H100.", "the whole cell's rough r²SCAN force constants, by finite differences, in our DFT code, 3 runs (163 atoms): 189 to 230 s each on one H100.", "single point with r²SCAN, then the RPA, in our DFT code, 2 runs (163 atoms): 85 to 86 s each on one H100."]}